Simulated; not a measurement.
{"series": "Adsorption of the C2 hydrocarbons on bare CoSi₂(111), ending in a Si–Co–Si trilayer", "what_changes": "the order of the C–C bond", "about": "These values are gathered from the members' own records, and the series may have further members that aren't given here. A pair of members is compared in the methods that have both. The methods disagree on it if two put it in opposite orders, each by more than any stated margin, and it's otherwise too close to tell if one is within that margin. Signs are counted likewise. A percentage is null where the mean size is within the margin. Agreement between methods doesn't show that they're right.", "quantities": [{"quantity": "adsorption energy, in eV", "methods_and_checks": ["Plane-wave PAW DFT, with one adsorbate in a periodic slab's cell. A learned potential proposed the poses, r²SCAN+rVV10 relaxed the best, and the other functionals took its lowest structure, which they relaxed again on metals and left as it was elsewhere, so another form may be lower in them. Each value is for the lowest structure found in which the adsorbate stays whole, counted from the clean slab and the free adsorbate, and is negative for binding. A member that reacted in every start, or in effect in its lowest structure, is missing. Reactions weren't searched for and no barrier was calculated, so a member with no remark on a lower product may be only metastable too. Members can also differ in their cell, as each one's coverage shows, and unlike surfaces in their slab's thickness and in how fully they're ended."], "members": [{"member": "C2H6", "note": "0.9 per nm²; no bond to the surface; its class is unchecked against measurements", "r²SCAN+rVV10": -0.2, "rev-vdW-DF2": -0.2, "vdW-DF2": -0.2}, {"member": "C2H4", "note": "0.9 per nm²; C bonded to the surface's Si at 1.94 Å; its class is unchecked against measurements; its own record has a doubt", "r²SCAN+rVV10": -1.31, "rev-vdW-DF2": -1.05, "vdW-DF2": -0.45, "RPBE": -0.53}, {"member": "C2H2", "note": "0.9 per nm²; C bonded to the surface's Si at 1.87 Å; its class is unchecked against measurements", "r²SCAN+rVV10": -2.93, "rev-vdW-DF2": -2.59, "vdW-DF2": -1.59, "RPBE": -2.0}], "agreement": {"margin": 0.05, "all methods": {"on_each_member's_sign": {"agree": 3, "disagree": 0}, "on_each_pair's_order": {"agree": 3, "disagree": 0}}, "rev-vdW-DF2 against r²SCAN+rVV10": {"on_each_member's_sign": {"agree": 3, "disagree": 0}, "on_each_pair's_order": {"agree": 3, "disagree": 0}, "mean_difference": 0.2, "mean_absolute_difference_as_percent_of_the_mean_size": 13.5, "mean_absolute_difference_in_changes_between_members_as_percent_of_their_mean_size": 12.5}, "vdW-DF2 against r²SCAN+rVV10": {"on_each_member's_sign": {"agree": 3, "disagree": 0}, "on_each_pair's_order": {"agree": 3, "disagree": 0}, "mean_difference": 0.733, "mean_absolute_difference_as_percent_of_the_mean_size": 49.5, "mean_absolute_difference_in_changes_between_members_as_percent_of_their_mean_size": 49.1}, "RPBE against r²SCAN+rVV10": {"on_each_member's_sign": {"agree": 2, "disagree": 0}, "on_each_pair's_order": {"agree": 1, "disagree": 0}, "mean_difference": 0.855, "mean_absolute_difference_as_percent_of_the_mean_size": 40.3, "mean_absolute_difference_in_changes_between_members_as_percent_of_their_mean_size": 9.3}}}]}